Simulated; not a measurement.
{"series": "Reactions with HN(CH3)2 in the gas: protolysis, by its H–N(CH3)2, at a precursor's CH2CHCH2", "what_changes": "the precursor, which may be a fragment of one or the product of its earlier exchanges, and may never have been made", "about": "These values are gathered from the members' own records, and the series may have further members that aren't given here. A pair of members is compared in the methods that have both. The methods disagree on it if two put it in opposite orders, each by more than any stated margin, and it's otherwise too close to tell if one is within that margin. Signs are counted likewise. A percentage is null where the mean size is within the margin. Agreement between methods doesn't show that they're right.", "quantities": [{"quantity": "the reaction's enthalpy at 298 K, in kJ/mol", "methods_and_checks": ["Single points in def2-TZVPD in PySCF, on ωB97X-D3(BJ) structures (or in a few cases ωB97X-V's) that the learned potential OrbMol-v2 proposed, with harmonic thermal terms. Each is one reaction of free molecules in the gas, which was listed by rule, and the pair may react faster in another way. Against measurements on small molecules, ωB97M-V missed three of our five marks. Its reaction enthalpies are off by 7 kJ/mol on average (8%) in 27 cases with no transition metal, which passed, and by 20 (24%) in 14 with one, which missed. Its 16 rates of abstraction are off threefold on average, which passed. Its 12 other rates are off twentyfold, and their changes between like cases by 106%, which missed. The worst are its only two of transition metals: Ti(NMe2)4 with NH3 is ten million times too slow, for no known reason, and Fe(CO)4 with H2, which changes spin, 20,000 times too fast. Its 20 activation energies are off by 7 kJ/mol (42%), which missed. In that order CCSD(T), which lacks that Ti case, is off by 6%, 16%, elevenfold, eightfold and 21%. Four more cases have no calculated rate. Nearly all the rates are of silanes and germanes, and none is of Mo, W, Ru, Rh or Ir, nor of an exchange between centres, a silylation, an addition to an oxo or a transfer of O."], "members": [{"member": "Co(CH2CHCH2)(CO)3 + HN(CH3)2 → Co(N(CH3)2)(CO)3 + CH3CHCH2 (Co(N(CH3)2)(CO)3 as a triplet)", "note": "Its own record has doubts.", "ωB97M-V": 53.0, "PW6B95-D3(BJ)": 49.6, "PBE0-D3(BJ)": 55.4, "r²SCAN-D4": 84.4}, {"member": "Mo(CH2CHCH2)Cp(CO)2 + HN(CH3)2 → Mo(N(CH3)2)Cp(CO)2 + CH3CHCH2 (Cp is cyclopentadienyl, C5H5)", "ωB97M-V": 43.6, "PW6B95-D3(BJ)": 42.8, "PBE0-D3(BJ)": 49.2, "r²SCAN-D4": 32.9}, {"member": "Ni(CH2CHCH2)Cp + HN(CH3)2 → Ni(N(CH3)2)Cp + CH3CHCH2 (Cp is cyclopentadienyl, C5H5) (Ni(N(CH3)2)Cp as a triplet)", "note": "Its own record has doubts.", "ωB97M-V": 37.6, "PW6B95-D3(BJ)": 34.3, "PBE0-D3(BJ)": 34.0, "r²SCAN-D4": 64.1}, {"member": "Rh(CH2CHCH2)3 + HN(CH3)2 → Rh(CH2CHCH2)2(N(CH3)2) + CH3CHCH2", "ωB97M-V": 80.6, "PW6B95-D3(BJ)": 72.1, "PBE0-D3(BJ)": 76.6, "r²SCAN-D4": 63.7}], "agreement": {"margin": 4.0, "all methods": {"on_each_member's_sign": {"agree": 4, "disagree": 0}, "on_each_pair's_order": {"agree": 3, "disagree": 2, "too_close_to_tell": 1}}, "PW6B95-D3(BJ) against ωB97M-V": {"on_each_member's_sign": {"agree": 4, "disagree": 0}, "on_each_pair's_order": {"agree": 6, "disagree": 0}, "mean_difference": -4.0, "mean_absolute_difference_as_percent_of_the_mean_size": 7.4, "mean_absolute_difference_in_changes_between_members_as_percent_of_their_mean_size": 16.8}, "PBE0-D3(BJ) against ωB97M-V": {"on_each_member's_sign": {"agree": 4, "disagree": 0}, "on_each_pair's_order": {"agree": 6, "disagree": 0}, "mean_difference": 0.1, "mean_absolute_difference_as_percent_of_the_mean_size": 7.3, "mean_absolute_difference_in_changes_between_members_as_percent_of_their_mean_size": 25.1}, "r²SCAN-D4 against ωB97M-V": {"on_each_member's_sign": {"agree": 4, "disagree": 0}, "on_each_pair's_order": {"agree": 3, "disagree": 2, "too_close_to_tell": 1}, "mean_difference": 7.58, "mean_absolute_difference_as_percent_of_the_mean_size": 39.8, "mean_absolute_difference_in_changes_between_members_as_percent_of_their_mean_size": 131.6}}}, {"quantity": "the enthalpy of the fastest path's highest saddle over the free reactants at 298 K, in kJ/mol", "methods_and_checks": ["Single points in def2-TZVPD in PySCF, on ωB97X-D3(BJ) structures (or in a few cases ωB97X-V's) that the learned potential OrbMol-v2 proposed, with harmonic thermal terms. Each is one reaction of free molecules in the gas, which was listed by rule, and the pair may react faster in another way. Against measurements on small molecules, ωB97M-V missed three of our five marks. Its reaction enthalpies are off by 7 kJ/mol on average (8%) in 27 cases with no transition metal, which passed, and by 20 (24%) in 14 with one, which missed. Its 16 rates of abstraction are off threefold on average, which passed. Its 12 other rates are off twentyfold, and their changes between like cases by 106%, which missed. The worst are its only two of transition metals: Ti(NMe2)4 with NH3 is ten million times too slow, for no known reason, and Fe(CO)4 with H2, which changes spin, 20,000 times too fast. Its 20 activation energies are off by 7 kJ/mol (42%), which missed. In that order CCSD(T), which lacks that Ti case, is off by 6%, 16%, elevenfold, eightfold and 21%. Four more cases have no calculated rate. Nearly all the rates are of silanes and germanes, and none is of Mo, W, Ru, Rh or Ir, nor of an exchange between centres, a silylation, an addition to an oxo or a transfer of O."], "members": [{"member": "Co(CH2CHCH2)(CO)3 + HN(CH3)2 → Co(N(CH3)2)(CO)3 + CH3CHCH2 (Co(N(CH3)2)(CO)3 as a triplet)", "note": "Its own record has doubts.", "ωB97M-V": 125.6, "PW6B95-D3(BJ)": 126.8, "PBE0-D3(BJ)": 119.4, "r²SCAN-D4": 157.4}, {"member": "Mo(CH2CHCH2)Cp(CO)2 + HN(CH3)2 → Mo(N(CH3)2)Cp(CO)2 + CH3CHCH2 (Cp is cyclopentadienyl, C5H5)", "ωB97M-V": 109.1, "PW6B95-D3(BJ)": 105.9, "PBE0-D3(BJ)": 95.8, "r²SCAN-D4": 76.4}, {"member": "Ni(CH2CHCH2)Cp + HN(CH3)2 → Ni(N(CH3)2)Cp + CH3CHCH2 (Cp is cyclopentadienyl, C5H5) (Ni(N(CH3)2)Cp as a triplet)", "note": "Its own record has doubts.", "ωB97M-V": 85.6, "PW6B95-D3(BJ)": 87.9, "PBE0-D3(BJ)": 68.2, "r²SCAN-D4": 93.2}, {"member": "Rh(CH2CHCH2)3 + HN(CH3)2 → Rh(CH2CHCH2)2(N(CH3)2) + CH3CHCH2", "ωB97M-V": 78.3, "PW6B95-D3(BJ)": 76.6, "PBE0-D3(BJ)": 63.8, "r²SCAN-D4": 48.9}], "agreement": {"margin": 4.0, "all methods": {"on_each_member's_sign": {"agree": 4, "disagree": 0}, "on_each_pair's_order": {"agree": 5, "disagree": 1}}, "PW6B95-D3(BJ) against ωB97M-V": {"on_each_member's_sign": {"agree": 4, "disagree": 0}, "on_each_pair's_order": {"agree": 6, "disagree": 0}, "mean_difference": -0.35, "mean_absolute_difference_as_percent_of_the_mean_size": 2.1, "mean_absolute_difference_in_changes_between_members_as_percent_of_their_mean_size": 11.7}, "PBE0-D3(BJ) against ωB97M-V": {"on_each_member's_sign": {"agree": 4, "disagree": 0}, "on_each_pair's_order": {"agree": 6, "disagree": 0}, "mean_difference": -12.8, "mean_absolute_difference_as_percent_of_the_mean_size": 12.9, "mean_absolute_difference_in_changes_between_members_as_percent_of_their_mean_size": 21.0}, "r²SCAN-D4 against ωB97M-V": {"on_each_member's_sign": {"agree": 4, "disagree": 0}, "on_each_pair's_order": {"agree": 5, "disagree": 1}, "mean_difference": -5.67, "mean_absolute_difference_as_percent_of_the_mean_size": 25.5, "mean_absolute_difference_in_changes_between_members_as_percent_of_their_mean_size": 139.4}}}]}